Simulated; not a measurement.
{"material": "Cmc2₁ Zn₂PN₃(100) on Pm-3m TlCl(110)", "family": "junctions of semiconductors and insulators", "design": {"substrate": "TlCl", "film": "Zn2PN3", "fit": 1}, "method": "One abrupt interface between two stoichiometric slabs in vacuum, at 0 K, with the film strained to the substrate. Indices are on the axes of each space group's standard setting. Each crystal was relaxed beforehand in r²SCAN+rVV10 in VASP. The learned potential PET-MAD ranked its faces and endings, and with D3 chose the arrangement, and but for magnetic metals and some other magnets set the film's thinning and inner displacements and each slab's far face, which DFT holds as they are. r²SCAN+rVV10 in our DFT code (PAW, 480 eV, dipole correction) relaxed up to 6 Å on each side of the interface, and the same atoms of each slab alone, for up to three pairs of endings. The values are those of the pair with the highest work of separation less the cost of its two cuts, which is the potential's less what the bare slabs gain in DFT. Band edges are those of the unstrained bulk crystals in HSE06, plus any spin–orbit shift, lined up by the atoms' potentials in each slab's middle, and followed to the interface along any field there. The spin–orbit shifts of TlCl are HSE06's own, on that build. They're how far the whole zone's edges move, against the mean potential, when the coupling is turned on. The spin–orbit shifts of Zn₂PN₃ are from r²SCAN in VASP.", "check_against_measurements": {"summary": "The valence offsets were compared with published measurements on 103 pairs, whatever face was measured, and the conduction offsets on 40, many of them derived from measured gaps. They were 0.91 and 0.93 eV off (root mean square). Half of the valence offsets were within 0.38 eV, but 19 missed by over 1 eV, and the worst by 3.9 eV. Sorted afterwards, those with a face that is said to be made neutral by a partly filled plane, or with a warning of a field, did no better than predicting no change, and those with a gap of over 6 eV were about 1.2 eV off. The work and the dipole are unchecked. About a fifth of the library was added after this comparison: most of its magnets, ordered alloys and semimetals, every crystal of over 24 atoms, and those with Pr, Nd or a noble gas.", "properties": {"valence offset": {"bar": "missed, with a mean error in a change of 0.92 eV, against a bar of 0.35 and 1.76 for predicting no change", "least_change_taken_as_resolved": "0.95 eV"}, "conduction offset": {"bar": "missed, with a mean error in a change of 0.70 eV, against a bar of 0.35 and 1.42 for predicting no change", "least_change_taken_as_resolved": "0.95 eV"}}}, "warnings": ["Nothing tests how far the two crystals would react in time, or whether this interface could be grown. Other faces, endings or oxygen contents can give very different values."], "caution": "Some of these results are doubtful; see the notes after them.", "substrate": {"formula": "TlCl", "space_group": "Pm-3m", "lattice_lengths_A": [3.796, 3.796, 3.796], "face": "(110)", "cells_in_the_ending": 1, "outer_planes_before_relaxing": "TlCl, TlCl at 2.7 Å", "on_the_relaxed_bare_face": "each element's outermost atom lies at a depth of 0.0 Å for Tl and 0.0 Å for Cl", "hse06_gap_eV": 2.22, "r2scan_rvv10_gap_without_spin_orbit_coupling_eV": 2.37, "spin_orbit_coupling_included": true, "bare_ionisation_energy_eV": 6.01, "bare_electron_affinity_eV": 3.79}, "film": {"formula": "Zn2PN3", "space_group": "Cmc2_1", "lattice_lengths_A": [9.309, 5.438, 4.92], "face": "(100)", "cells_in_the_ending": 1, "outer_planes_before_relaxing": "Zn₂N₂, P₂N₂ at 1.5 Å, Zn₂N₂ at 3.0 Å", "on_the_relaxed_bare_face": "each element's outermost atom lies at a depth of 0.0 Å for N, 0.1 Å for Zn and 1.3 Å for P", "note": "The lattice lengths are the unstrained crystal's, and the bare levels the strained film's.", "hse06_gap_eV": 4.21, "r2scan_rvv10_gap_without_spin_orbit_coupling_eV": 3.13, "spin_orbit_coupling_included": true, "bare_ionisation_energy_eV": 6.12, "bare_electron_affinity_eV": 1.91}, "fit": "3 cells of Zn₂PN₃(100) on 4 of TlCl(110), with [010] along [1-10], in 81.5 Å² and 200 atoms; the film is strained by +2.9% and −1.3% in the plane and −0.1% along its normal", "values": {"valence_offset_eV": -0.04, "conduction_offset_eV": 1.96, "work_of_separation_J_per_m2": 0.69, "shortest_distance_across_A": 2.46, "interface_dipole_eV": 0.08, "alignment": "between types I and II, as the two valence edges are nearly level"}, "standard_errors": {}, "definitions": {"valence_offset_eV": "The film's valence edge less the substrate's.", "conduction_offset_eV": "The film's conduction edge less the substrate's.", "work_of_separation_J_per_m2": "The energy to part the interface into two relaxed slabs, with the film still strained.", "shortest_distance_across_A": "The shortest distance between an atom of the substrate and one of the film.", "interface_dipole_eV": "How far joining raises the film's levels against the substrate's, from where a common vacuum level puts them."}, "search": ["the learned potential PET-MAD, with D3's dispersion, relaxed 32 placings, and has a work of separation of 0.68 J/m² for this one", "TlCl ends, before relaxing and in one cell of its face, in TlCl, TlCl at 2.7 Å", "Zn₂PN₃ ends, before relaxing and in one cell of its face, in Zn₂N₂, P₂N₂ at 1.5 Å, Zn₂N₂ at 3.0 Å"], "other_endings": [], "bonding": "shortest distance across 2.46 Å (Zn–Cl, the film's atom first); contacts within 1.17 times their covalent radii and 0.7 Å of both atoms' shortest: Zn–Cl 2.5 per nm² at 2.46–2.47 Å, Zn–Tl 2.5 per nm² at 3.06–3.09 Å", "structure": {"cell_A": [[0.0, 5.369, 0.0], [-15.185, 0.0, 0.0], [0.0, 0.0, 50.4]], "symbols": "Tl Cl Tl Cl Tl Cl Tl Cl Tl Cl Tl Cl Tl Cl Tl Cl Tl Cl Tl Cl Tl Cl Tl Cl Tl Cl Tl Cl Tl Cl Tl Cl Tl Cl Tl Cl Tl Cl Tl Cl Tl Cl Tl Cl Tl Cl Tl Cl Tl Cl Tl Cl Tl Cl Tl Cl Zn Zn N N P P N N N N Zn Zn Zn Zn N N P P N N N N Zn Zn Zn Zn N N P P N N N N Zn Zn Zn Zn N N P P N N N N Zn Zn Zn Zn N N P P N N N N Zn Zn Zn Zn N N P P N N N N Zn Zn Zn Zn N N P P N N N N Zn Zn Zn Zn N N P P N N N N Zn Zn Zn Zn N N P P N N N N Zn Zn Zn Zn N N P P N N N N Zn Zn Zn Zn N N P P N N N N Zn Zn Zn Zn N N P P N N N N Zn Zn", "substrate_atoms": 56, "positions_from_the_learned_potential_A": [[-11.4, 5.37, 7.5], [-9.5, 2.69, 7.57], [-11.39, 2.68, 10.19], [-9.49, 0.0, 10.13], [-11.39, 0.0, 12.94], [-9.49, 2.68, 12.94], [-11.39, 2.68, 15.62], [-9.49, 0.0, 15.62], [-11.39, 0.0, 18.31], [-9.49, 2.68, 18.31], [-11.41, 2.56, 20.98], [-9.48, 5.23, 21.07], [-11.02, 4.91, 23.9], [-9.48, 2.1, 23.74], [-7.6, 5.37, 7.5], [-5.7, 2.69, 7.57], [-7.59, 2.68, 10.19], [-5.7, 0.0, 10.13], [-7.59, 0.0, 12.94], [-5.69, 2.68, 12.94], [-7.59, 2.68, 15.62], [-5.69, 0.0, 15.62], [-7.59, 0.0, 18.31], [-5.69, 2.68, 18.31], [-7.61, 2.66, 20.96], [-5.7, 5.34, 21.02], [-7.23, 0.07, 23.95], [-5.7, 2.53, 23.54], [-3.81, 5.37, 7.5], [-1.91, 2.69, 7.57], [-3.79, 2.68, 10.19], [-1.9, 0.0, 10.13], [-3.8, 0.0, 12.94], [-1.9, 2.68, 12.94], [-3.8, 2.68, 15.62], [-1.9, 0.0, 15.62], [-3.8, 0.0, 18.31], [-1.9, 2.68, 18.31], [-3.81, 2.83, 20.97], [-1.88, 0.16, 21.05], [-3.41, 0.5, 23.89], [-1.89, 3.31, 23.72], [-0.01, 5.37, 7.5], [-13.3, 2.69, 7.57], [-15.18, 2.68, 10.19], [-13.29, 0.0, 10.13], [0.0, 0.0, 12.94], [-13.29, 2.68, 12.94], [0.0, 2.68, 15.62], [-13.29, 0.0, 15.62], [0.0, 0.0, 18.31], [-13.29, 2.68, 18.31], [-0.01, 2.73, 20.96], [-13.29, 0.05, 21.01], [-14.84, 5.34, 23.94], [-13.31, 2.87, 23.53], [-7.75, 0.8, 42.8], [-10.28, 4.65, 42.81], [-9.65, 1.1, 42.9], [-7.11, 4.36, 42.9], [-7.54, 3.59, 41.55], [-10.07, 1.86, 41.55], [-9.29, 3.39, 41.54], [-6.76, 2.07, 41.54], [-7.13, 4.35, 40.17], [-9.66, 1.1, 40.17], [-10.18, 4.55, 39.96], [-7.65, 0.9, 39.95], [-7.64, 3.59, 38.41], [-10.17, 1.87, 38.41], [-9.65, 3.78, 38.21], [-7.12, 1.67, 38.21], [-7.55, 0.9, 36.86], [-10.08, 4.56, 36.86], [-9.3, 0.7, 36.86], [-6.77, 4.76, 36.86], [-7.12, 1.67, 35.52], [-9.65, 3.78, 35.52], [-10.17, 1.87, 35.33], [-7.64, 3.59, 35.33], [-7.64, 0.9, 33.75], [-10.16, 4.55, 33.75], [-9.65, 1.1, 33.56], [-7.12, 4.36, 33.56], [-7.55, 3.58, 32.21], [-10.08, 1.87, 32.22], [-9.3, 3.38, 32.21], [-6.77, 2.07, 32.22], [-7.13, 4.37, 30.88], [-9.66, 1.1, 30.87], [-10.18, 4.55, 30.68], [-7.66, 0.91, 30.69], [-7.65, 3.59, 29.13], [-10.19, 1.88, 29.11], [-9.66, 3.8, 28.92], [-7.13, 1.68, 28.93], [-7.55, 0.91, 27.57], [-10.08, 4.58, 27.56], [-9.3, 0.73, 27.56], [-6.76, 4.76, 27.55], [-7.14, 1.67, 26.22], [-9.66, 3.85, 26.2], [-10.22, 1.97, 26.06], [-7.77, 3.49, 26.26], [-12.81, 0.8, 42.8], [-0.15, 4.65, 42.81], [-14.71, 1.1, 42.9], [-12.17, 4.36, 42.9], [-12.6, 3.59, 41.55], [-15.13, 1.86, 41.55], [-14.35, 3.39, 41.54], [-11.82, 2.07, 41.54], [-12.19, 4.35, 40.17], [-14.72, 1.1, 40.17], [-0.06, 4.55, 39.96], [-12.71, 0.9, 39.95], [-12.71, 3.59, 38.41], [-0.05, 1.87, 38.41], [-14.71, 3.78, 38.21], [-12.18, 1.67, 38.21], [-12.61, 0.9, 36.86], [-15.14, 4.56, 36.86], [-14.36, 0.7, 36.86], [-11.83, 4.76, 36.86], [-12.18, 1.67, 35.52], [-14.71, 3.78, 35.52], [-0.04, 1.87, 35.33], [-12.7, 3.59, 35.33], [-12.7, 0.9, 33.75], [-0.04, 4.55, 33.75], [-14.71, 1.1, 33.56], [-12.18, 4.36, 33.56], [-12.61, 3.58, 32.21], [-15.14, 1.87, 32.22], [-14.36, 3.38, 32.21], [-11.83, 2.07, 32.22], [-12.19, 4.36, 30.87], [-14.72, 1.09, 30.88], [-0.06, 4.55, 30.69], [-12.71, 0.9, 30.68], [-12.71, 3.58, 29.11], [-0.06, 1.86, 29.13], [-14.72, 3.78, 28.93], [-12.2, 1.65, 28.92], [-12.59, 0.88, 27.54], [-15.15, 4.55, 27.57], [-14.36, 0.7, 27.55], [-11.83, 4.72, 27.55], [-12.14, 1.61, 26.2], [-14.73, 3.78, 26.22], [-0.17, 1.96, 26.25], [-12.82, 3.41, 26.14], [-2.69, 0.8, 42.8], [-5.22, 4.65, 42.81], [-4.58, 1.1, 42.9], [-2.05, 4.36, 42.9], [-2.47, 3.59, 41.55], [-5.0, 1.86, 41.55], [-4.23, 3.39, 41.54], [-1.7, 2.07, 41.54], [-2.07, 4.35, 40.17], [-4.6, 1.1, 40.17], [-5.12, 4.55, 39.96], [-2.59, 0.9, 39.95], [-2.58, 3.59, 38.41], [-5.11, 1.87, 38.41], [-4.59, 3.78, 38.21], [-2.06, 1.67, 38.21], [-2.48, 0.9, 36.86], [-5.02, 4.56, 36.86], [-4.24, 0.7, 36.86], [-1.71, 4.76, 36.86], [-2.06, 1.67, 35.52], [-4.59, 3.78, 35.52], [-5.11, 1.87, 35.33], [-2.58, 3.59, 35.33], [-2.58, 0.9, 33.75], [-5.1, 4.55, 33.75], [-4.59, 1.1, 33.56], [-2.06, 4.36, 33.56], [-2.48, 3.58, 32.21], [-5.02, 1.87, 32.22], [-4.24, 3.38, 32.21], [-1.71, 2.07, 32.22], [-2.07, 4.36, 30.87], [-4.6, 1.09, 30.87], [-5.12, 4.55, 30.68], [-2.59, 0.9, 30.68], [-2.6, 3.57, 29.11], [-5.12, 1.88, 29.11], [-4.6, 3.8, 28.91], [-2.07, 1.65, 28.92], [-2.49, 0.88, 27.56], [-4.99, 4.57, 27.54], [-4.24, 0.73, 27.55], [-1.71, 4.72, 27.56], [-2.07, 1.6, 26.2], [-4.55, 3.84, 26.2], [-5.23, 2.04, 26.13], [-2.63, 3.48, 26.06]], "relaxed_positions_A": [[-11.4, 5.37, 7.5], [-9.5, 2.69, 7.57], [-11.39, 2.68, 10.19], [-9.49, 0.0, 10.13], [-11.39, 0.0, 12.94], [-9.49, 2.68, 12.94], [-11.39, 2.68, 15.62], [-9.49, 0.0, 15.62], [-11.39, 0.0, 18.31], [-9.49, 2.68, 18.31], [-11.4, 2.56, 20.96], [-9.47, 5.23, 21.05], [-11.01, 4.93, 23.86], [-9.47, 2.12, 23.73], [-7.6, 5.37, 7.5], [-5.7, 2.69, 7.57], [-7.59, 2.68, 10.19], [-5.7, 0.0, 10.13], [-7.59, 0.0, 12.94], [-5.69, 2.68, 12.94], [-7.59, 2.68, 15.62], [-5.69, 0.0, 15.62], [-7.59, 0.0, 18.31], [-5.69, 2.68, 18.31], [-7.6, 2.67, 20.95], [-5.7, 5.34, 20.99], [-7.25, 0.1, 23.95], [-5.68, 2.52, 23.53], [-3.81, 5.37, 7.5], [-1.91, 2.69, 7.57], [-3.79, 2.68, 10.19], [-1.9, 0.0, 10.13], [-3.8, 0.0, 12.94], [-1.9, 2.68, 12.94], [-3.8, 2.68, 15.62], [-1.9, 0.0, 15.62], [-3.8, 0.0, 18.31], [-1.9, 2.68, 18.31], [-3.8, 2.83, 20.95], [-1.88, 0.16, 21.03], [-3.4, 0.49, 23.86], [-1.88, 3.3, 23.72], [-0.01, 5.37, 7.5], [-13.3, 2.69, 7.57], [-15.18, 2.68, 10.19], [-13.29, 0.0, 10.13], [0.0, 0.0, 12.94], [-13.29, 2.68, 12.94], [0.0, 2.68, 15.62], [-13.29, 0.0, 15.62], [0.0, 0.0, 18.31], [-13.29, 2.68, 18.31], [-0.0, 2.71, 20.95], [-13.29, 0.05, 20.98], [-14.85, 5.32, 23.94], [-13.29, 2.89, 23.52], [-7.76, 0.8, 42.81], [-10.28, 4.65, 42.81], [-9.65, 1.1, 42.9], [-7.12, 4.35, 42.9], [-7.54, 3.59, 41.56], [-10.07, 1.86, 41.55], [-9.3, 3.38, 41.54], [-6.76, 2.07, 41.54], [-7.14, 4.35, 40.17], [-9.67, 1.1, 40.17], [-10.19, 4.55, 39.96], [-7.66, 0.9, 39.96], [-7.65, 3.58, 38.41], [-10.18, 1.87, 38.41], [-9.66, 3.78, 38.21], [-7.13, 1.67, 38.21], [-7.55, 0.9, 36.87], [-10.08, 4.56, 36.87], [-9.31, 0.7, 36.87], [-6.77, 4.75, 36.87], [-7.13, 1.67, 35.52], [-9.66, 3.78, 35.52], [-10.17, 1.87, 35.33], [-7.64, 3.59, 35.33], [-7.64, 0.9, 33.75], [-10.17, 4.55, 33.75], [-9.66, 1.1, 33.56], [-7.13, 4.35, 33.56], [-7.55, 3.58, 32.22], [-10.08, 1.87, 32.22], [-9.31, 3.38, 32.22], [-6.77, 2.07, 32.22], [-7.14, 4.36, 30.87], [-9.67, 1.1, 30.87], [-10.19, 4.55, 30.69], [-7.66, 0.91, 30.69], [-7.66, 3.59, 29.12], [-10.2, 1.88, 29.1], [-9.66, 3.8, 28.92], [-7.13, 1.67, 28.93], [-7.55, 0.9, 27.57], [-10.08, 4.58, 27.56], [-9.3, 0.73, 27.56], [-6.76, 4.75, 27.55], [-7.13, 1.66, 26.22], [-9.66, 3.84, 26.2], [-10.22, 1.96, 26.07], [-7.76, 3.49, 26.23], [-12.82, 0.8, 42.81], [-0.16, 4.65, 42.81], [-14.71, 1.1, 42.9], [-12.18, 4.35, 42.9], [-12.6, 3.59, 41.56], [-15.13, 1.86, 41.55], [-14.36, 3.38, 41.54], [-11.83, 2.07, 41.54], [-12.2, 4.35, 40.17], [-14.73, 1.1, 40.17], [-0.07, 4.55, 39.96], [-12.72, 0.9, 39.96], [-12.71, 3.58, 38.41], [-0.06, 1.87, 38.41], [-14.72, 3.78, 38.21], [-12.19, 1.67, 38.21], [-12.61, 0.9, 36.87], [-15.15, 4.56, 36.87], [-14.37, 0.7, 36.87], [-11.84, 4.75, 36.87], [-12.19, 1.67, 35.52], [-14.72, 3.78, 35.52], [-0.05, 1.87, 35.33], [-12.71, 3.59, 35.33], [-12.71, 0.9, 33.75], [-0.05, 4.55, 33.75], [-14.72, 1.1, 33.56], [-12.19, 4.35, 33.56], [-12.61, 3.58, 32.22], [-15.15, 1.87, 32.22], [-14.37, 3.38, 32.22], [-11.84, 2.07, 32.22], [-12.2, 4.36, 30.87], [-14.73, 1.09, 30.87], [-0.07, 4.55, 30.69], [-12.72, 0.9, 30.69], [-12.72, 3.57, 29.11], [-0.07, 1.86, 29.12], [-14.73, 3.78, 28.93], [-12.2, 1.65, 28.92], [-12.59, 0.88, 27.54], [-15.15, 4.55, 27.56], [-14.36, 0.7, 27.55], [-11.83, 4.72, 27.56], [-12.14, 1.61, 26.2], [-14.72, 3.79, 26.21], [-0.17, 1.96, 26.23], [-12.82, 3.41, 26.15], [-2.69, 0.8, 42.81], [-5.22, 4.65, 42.81], [-4.59, 1.1, 42.9], [-2.06, 4.35, 42.9], [-2.48, 3.59, 41.56], [-5.01, 1.86, 41.55], [-4.23, 3.38, 41.54], [-1.7, 2.07, 41.54], [-2.08, 4.35, 40.17], [-4.61, 1.1, 40.17], [-5.13, 4.55, 39.96], [-2.6, 0.9, 39.96], [-2.59, 3.58, 38.41], [-5.12, 1.87, 38.41], [-4.6, 3.78, 38.21], [-2.06, 1.67, 38.21], [-2.49, 0.9, 36.87], [-5.02, 4.56, 36.87], [-4.25, 0.7, 36.87], [-1.71, 4.75, 36.87], [-2.07, 1.67, 35.52], [-4.59, 3.78, 35.52], [-5.11, 1.87, 35.33], [-2.58, 3.59, 35.33], [-2.58, 0.9, 33.75], [-5.11, 4.55, 33.75], [-4.6, 1.1, 33.56], [-2.06, 4.35, 33.56], [-2.49, 3.58, 32.22], [-5.02, 1.87, 32.22], [-4.25, 3.38, 32.22], [-1.71, 2.07, 32.22], [-2.08, 4.35, 30.87], [-4.61, 1.1, 30.87], [-5.13, 4.55, 30.68], [-2.6, 0.9, 30.69], [-2.6, 3.57, 29.1], [-5.12, 1.88, 29.11], [-4.61, 3.8, 28.92], [-2.07, 1.65, 28.92], [-2.49, 0.87, 27.56], [-5.0, 4.57, 27.54], [-4.24, 0.73, 27.55], [-1.71, 4.72, 27.56], [-2.07, 1.6, 26.2], [-4.55, 3.84, 26.19], [-5.22, 2.04, 26.14], [-2.63, 3.48, 26.07]], "largest_force_eV_per_A": 0.016}, "notes_on_the_results": {"warnings": ["The comparison with measurements had no search of the whole zone, and took every spin–orbit shift from r²SCAN, so it doesn't test how the edges of TlCl are found here."]}, "run_times": ["structure search with the learned potential PET-MAD and D3 (200 atoms): 473 s on 16 vCPUs (AMD EPYC).", "r²SCAN+rVV10 potentials and edges of a bulk crystal in our DFT code, 2 runs (2 to 12 atoms): 4 to 5 s each on 16 vCPUs (AMD EPYC).", "HSE06 band edges of a bulk crystal in our DFT code, 2 runs (2 to 12 atoms): 4 to 9 s each on 16 vCPUs (AMD EPYC).", "r²SCAN+rVV10 relaxation of a slab in our DFT code, 3 runs (56 to 200 atoms): 37 to 575 s each on 16 vCPUs (AMD EPYC, Intel Xeon).", "r²SCAN+rVV10 single point of a slab in our DFT code, 3 runs (56 to 200 atoms): 16 to 183 s each on 16 vCPUs (AMD EPYC, Intel Xeon).", "HSE06 band edges of TlCl, at listed points and over the zone, in our DFT code (2 atoms): 6 s on 16 vCPUs (AMD EPYC).", "HSE06 band edges of TlCl over the zone, without and with spin–orbit coupling, each started from r²SCAN, in our DFT code (2 atoms): 19 s on 16 vCPUs (Intel Xeon).", "HSE06 band edges of Zn₂PN₃, at listed points and over the zone, in our DFT code (12 atoms): 16 s on 16 vCPUs (AMD EPYC)."]}